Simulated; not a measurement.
{"material": "Fm-3m YB₁₂(110) on P-4m2 InGaSb₂(100) [zincblende (110)]", "family": "metals on semiconductors and insulators", "design": {"substrate": "InGaSb2", "film": "YB12", "fit": 1}, "method": "One abrupt interface between two stoichiometric slabs in vacuum, at 0 K, with the film strained to the substrate. Indices are on the axes of each space group's standard setting. Each crystal was relaxed beforehand in r²SCAN+rVV10 in VASP. The learned potential PET-MAD ranked its faces and endings, and with D3 chose the arrangement, and but for magnetic metals and some other magnets set the film's thinning and inner displacements and each slab's far face, which DFT holds as they are. r²SCAN+rVV10 in our DFT code (PAW, 480 eV, dipole correction) relaxed up to 6 Å on each side of the interface, and the same atoms of each slab alone, for up to three pairs of endings. The values are those of the pair with the highest work of separation less the cost of its two cuts, which is the potential's less what the bare slabs gain in DFT. Band edges are those of the unstrained bulk crystals in HSE06, plus any spin–orbit shift, lined up by the atoms' potentials in each slab's middle, and followed to the interface along any field there. The spin–orbit shifts of InGaSb₂ are HSE06's own, on that build. They're how far the whole zone's edges move, against the mean potential, when the coupling is turned on.", "check_against_measurements": {"summary": "The barriers were compared with published measurements on 249 pairs, whatever face was measured and with a pair's two barriers related by its measured gap, and were 0.45 eV off for electrons and 0.53 for holes (root mean square), with the largest misses on wide gaps. Their differences between two substrates under one metal beat predicting none, though for electrons only narrowly without the gaps of over 5 eV, but those between two metals on one substrate didn't: they were 0.44 eV off against 0.38, though 70% of those measured at 0.2 eV or more had the right sign. The works were compared with those of 62 pairs, mostly from liquid drops on ceramics or glass and then raised by 28% (the median by which the solid metals' calculated surface energies exceed their liquids' measured surface tensions), and were 0.76 J/m² too high on average, most of all on nitrides, SiC and diamond, and their differences were worse than predicting none (1.04 against 0.54 J/m²). The dipole is unchecked. Where two metals' barriers were calculated to differ by 0.65 eV or more, the measured difference was typically a third of that, so a ranking of metals is the calculation's, and may not hold in real contacts. The 25 electron barriers that were calculated at 0.6 eV or less, with 1.5 eV or more for holes, were 0.5 eV too low on average. About a fifth of the library was added after this comparison: most of its magnets, ordered alloys and semimetals, every crystal of over 24 atoms, and those with Pr, Nd or a noble gas. Eleven electron barriers with those metals, seven of them Cr's, were then 0.77 eV off, or 0.43 without Cr on BN, which was 2.2 eV too low. Three more were stopped unfinished.", "properties": {"electron barrier": {"bar": "missed, with an error in a change of substrate of 0.63 eV, against a bar of 0.40 and 1.31 for predicting no change", "least_change_taken_as_resolved": "0.65 eV"}, "hole barrier": {"bar": "missed, with an error in a change of substrate of 0.80 eV, against a bar of 0.40 and 1.71 for predicting no change", "least_change_taken_as_resolved": "0.8 eV"}}, "failed": {"a barrier's change between two metals on one substrate": "an error of 0.44 eV, against a bar of 0.40 and 0.38 for predicting no change", "work of separation": "an error in a change of 1.04 J/m², against a bar of 0.45 and 0.54 for predicting no change"}}, "known_limit": "Against measurements of liquid metals on crystals with a gap, this method's works of separation did worse than predicting no change. They are those of ideal, clean faces, and can be many times the measured ones, above all on diamond, SiC and nitrides.", "warnings": ["Under this face, InGaSb₂'s ordered cell has planes with unlike shares of In and Ga, where a random alloy's are alike. So its bare levels and the values belong to this ordering and ending, and needn't be the alloy's.", "InGaSb₂ is a small ordered cell, which stands for a crystal whose mixed atoms are usually disordered. Its gap and band edges may differ from a random one's by a few tenths of an eV.", "Nothing tests how far the two crystals would react in time, or whether this interface could be grown. Other faces, endings or oxygen contents can give very different values."], "caution": "Some of these results are doubtful; see the notes after them.", "substrate": {"formula": "InGaSb2", "space_group": "P-4m2", "lattice_lengths_A": [4.445, 4.445, 6.388], "face": "(100)", "cells_in_the_ending": 1, "outer_planes_before_relaxing": "GaSb, InSb at 2.2 Å", "on_the_relaxed_bare_face": "each element's outermost atom lies at a depth of 0.0 Å for Sb, 0.9 Å for Ga and 2.4 Å for In", "hse06_gap_eV": 0.08, "r2scan_rvv10_gap_without_spin_orbit_coupling_eV": 0.06, "spin_orbit_coupling_included": true, "bare_ionisation_energy_eV": 4.56, "bare_electron_affinity_eV": 4.47}, "film": {"formula": "YB12", "space_group": "Fm-3m", "lattice_lengths_A": [7.488, 7.488, 7.488], "face": "(110)", "cells_in_the_ending": 1, "outer_planes_before_relaxing": "B₅, B₅ at 0.9 Å, YB₂ at 1.8 Å, B₅ at 2.7 Å", "on_the_relaxed_bare_face": "each element's outermost atom lies at a depth of 0.0 Å for B and 1.8 Å for Y", "note": "The lattice lengths are the unstrained crystal's, and the bare levels the strained film's.", "bare_work_function_eV": 5.51}, "fit": "3 cells of YB₁₂(110) on 4 of InGaSb₂(100), with [1-1-2] along [010], in 113.6 Å² and 236 atoms; the film is strained by −1.5% and −3.1% in the plane and +0.6% along its normal", "values": {"electron_barrier_eV": null, "hole_barrier_eV": null, "work_of_separation_J_per_m2": 1.55, "shortest_distance_across_A": 2.05, "interface_dipole_eV": null}, "standard_errors": {"work_of_separation_J_per_m2": 0.02, "electron_barrier_eV": null, "hole_barrier_eV": null, "interface_dipole_eV": null, "shortest_distance_across_A": 0.09}, "definitions": {"electron_barrier_eV": "The substrate's conduction edge less the Fermi level.", "hole_barrier_eV": "The Fermi level less the substrate's valence edge.", "work_of_separation_J_per_m2": "The energy to part the interface into two relaxed slabs, with the film still strained.", "shortest_distance_across_A": "The shortest distance between an atom of the substrate and one of the film.", "interface_dipole_eV": "How far joining raises the film's levels against the substrate's, from where a common vacuum level puts them.", "standard_errors": "Rough allowances for tied endings, a field in a slab, charge in r²SCAN's bands or a semimetal's gap on the k-mesh. They aren't statistical, and leave out the method's own error."}, "search": ["the learned potential PET-MAD, with D3's dispersion, relaxed 64 placings of 6 pairs of endings, and has a work of separation of 1.69 J/m² for this one", "InGaSb₂ ends, before relaxing and in one cell of its face, in GaSb, InSb at 2.2 Å", "YB₁₂ ends, before relaxing and in one cell of its face, in B₅, B₅ at 0.9 Å, YB₂ at 1.8 Å, B₅ at 2.7 Å", "InGaSb₂'s indices are on its ordered cell's axes, and its (100) is the (110) face of its parent zincblende"], "other_endings": null, "bonding": "shortest distance across 2.05 Å (B–Ga, the film's atom first); contacts within 1.17 times their covalent radii and 0.7 Å of both atoms' shortest: B–Ga 3.5 per nm² at 2.05–2.15 Å, B–Sb 5.3 per nm² at 2.23–2.52 Å", "structure": {"cell_A": [[8.889, 0.0, 0.0], [0.0, 12.776, 0.0], [0.0, 0.0, 46.08]], "symbols": "In Sb Ga Sb In Sb Ga Sb In Sb Ga Sb In Sb Ga Sb In Sb Ga Sb In Sb Ga Sb In Sb Ga Sb In Sb Ga Sb In Sb Ga Sb In Sb Ga Sb In Sb Ga Sb In Sb Ga Sb In Sb Ga Sb In Sb Ga Sb In Sb Ga Sb In Sb Ga Sb In Sb Ga Sb In Sb Ga Sb In Sb Ga Sb In Sb Ga Sb Y B B B B B B B B B B B B Y B B B B B B B B B B B B Y B B B B B B B B B B B B Y B B B B B B B B B B B B Y B B B B B B B B B B B B Y B B B B B B B B B B B B Y B B B B B B B B B B B B Y B B B B B B B B B B B B Y B B B B B B B B B B B B Y B B B B B B B B B B B B Y B B B B B B B B B B B B Y B B B B B B B B B B B B", "substrate_atoms": 80, "positions_from_the_learned_potential_A": [[8.88, 12.33, 7.81], [2.22, 4.46, 7.06], [2.23, 3.25, 9.44], [0.0, 1.75, 9.5], [0.0, 0.0, 11.72], [2.22, 4.68, 11.72], [2.22, 3.19, 13.94], [0.0, 1.71, 13.94], [0.0, 0.0, 16.16], [2.22, 4.68, 16.16], [2.22, 3.19, 18.39], [0.0, 1.71, 18.39], [0.0, 0.0, 20.61], [2.22, 4.68, 20.61], [2.2, 3.18, 22.81], [8.88, 1.67, 22.89], [8.85, 0.07, 25.25], [2.37, 4.71, 25.0], [2.76, 3.15, 27.12], [0.26, 2.2, 27.07], [8.88, 5.94, 7.81], [2.22, 10.85, 7.06], [2.23, 9.63, 9.44], [0.0, 8.14, 9.5], [0.0, 6.39, 11.72], [2.22, 11.07, 11.72], [2.22, 9.58, 13.94], [0.0, 8.1, 13.94], [0.0, 6.39, 16.16], [2.22, 11.07, 16.16], [2.22, 9.58, 18.39], [0.0, 8.1, 18.39], [0.0, 6.39, 20.61], [2.22, 11.07, 20.61], [2.17, 9.54, 22.79], [8.89, 7.99, 22.9], [8.86, 6.23, 25.17], [2.12, 11.12, 24.91], [2.12, 9.89, 27.21], [8.85, 8.32, 27.11], [4.44, 12.33, 7.81], [6.66, 4.46, 7.06], [6.67, 3.25, 9.44], [4.45, 1.75, 9.5], [4.44, 0.0, 11.72], [6.67, 4.68, 11.72], [6.67, 3.19, 13.94], [4.44, 1.71, 13.94], [4.44, 0.0, 16.16], [6.67, 4.68, 16.16], [6.67, 3.19, 18.39], [4.44, 1.71, 18.39], [4.44, 0.0, 20.61], [6.67, 4.68, 20.61], [6.68, 3.14, 22.77], [4.43, 1.71, 22.86], [4.41, 12.67, 25.02], [6.53, 4.67, 24.96], [6.8, 3.32, 27.17], [3.96, 0.69, 27.73], [4.44, 5.94, 7.81], [6.66, 10.85, 7.06], [6.67, 9.63, 9.44], [4.45, 8.14, 9.5], [4.44, 6.39, 11.72], [6.67, 11.07, 11.72], [6.67, 9.58, 13.94], [4.44, 8.1, 13.94], [4.44, 6.39, 16.16], [6.67, 11.07, 16.16], [6.67, 9.58, 18.39], [4.44, 8.1, 18.39], [4.44, 6.39, 20.61], [6.67, 11.07, 20.61], [6.72, 9.56, 22.79], [4.46, 8.16, 22.78], [4.46, 6.52, 25.01], [6.69, 11.08, 24.98], [6.35, 9.96, 27.36], [4.28, 8.26, 27.14], [8.16, 0.73, 38.72], [3.29, 0.07, 39.02], [4.16, 1.39, 39.02], [6.73, 11.44, 37.86], [3.88, 2.74, 38.02], [3.61, 11.48, 38.04], [5.53, 1.55, 37.99], [1.9, 12.72, 38.01], [2.37, 2.79, 37.16], [5.11, 11.42, 37.16], [6.08, 0.11, 37.15], [1.34, 1.37, 37.16], [2.26, 11.39, 36.92], [3.73, 0.73, 36.16], [7.67, 0.0, 36.36], [5.68, 9.94, 36.34], [2.25, 11.39, 35.26], [5.21, 11.32, 35.32], [2.25, 2.88, 35.33], [1.21, 1.43, 35.32], [6.22, 0.03, 35.32], [3.78, 11.35, 34.42], [3.68, 2.87, 34.42], [1.71, 0.06, 34.43], [5.73, 1.4, 34.43], [6.69, 11.38, 34.4], [8.15, 0.71, 33.53], [3.23, 12.77, 33.5], [4.19, 1.41, 33.54], [0.76, 2.9, 32.69], [3.68, 2.85, 32.64], [3.85, 11.31, 32.68], [5.69, 1.36, 32.6], [1.63, 0.04, 32.72], [2.25, 2.78, 31.71], [5.29, 11.23, 31.77], [6.2, 12.75, 31.63], [1.16, 1.43, 31.85], [2.32, 11.44, 31.89], [3.76, 0.72, 30.99], [1.75, 4.34, 31.02], [8.67, 1.48, 30.68], [2.26, 11.47, 30.22], [5.17, 11.53, 30.03], [2.03, 3.12, 29.86], [1.48, 1.46, 30.15], [6.44, 12.75, 29.74], [3.64, 11.54, 29.29], [3.51, 3.4, 29.12], [1.99, 0.06, 29.28], [5.76, 1.45, 29.09], [0.47, 2.46, 29.27], [2.24, 4.99, 38.72], [6.26, 4.32, 39.02], [7.13, 5.64, 39.02], [0.81, 2.92, 37.86], [6.85, 7.0, 38.02], [6.57, 2.96, 38.04], [8.5, 5.8, 37.99], [4.87, 4.2, 38.01], [5.34, 7.05, 37.16], [8.07, 2.9, 37.16], [0.16, 4.37, 37.15], [4.3, 5.63, 37.16], [5.22, 2.88, 36.92], [6.69, 4.99, 36.16], [1.75, 4.26, 36.36], [8.65, 1.42, 36.34], [5.21, 2.87, 35.26], [8.17, 2.81, 35.32], [5.21, 7.14, 35.33], [4.17, 5.69, 35.32], [0.29, 4.29, 35.32], [6.74, 2.83, 34.42], [6.64, 7.13, 34.42], [4.67, 4.32, 34.43], [8.69, 5.66, 34.43], [0.76, 2.86, 34.4], [2.24, 5.0, 33.54], [6.21, 4.28, 33.56], [7.15, 5.7, 33.54], [3.67, 7.09, 32.66], [6.61, 7.19, 32.69], [6.69, 2.8, 32.66], [8.67, 5.67, 32.66], [4.73, 4.31, 32.61], [5.16, 7.27, 31.81], [8.14, 2.8, 31.82], [0.18, 4.28, 31.75], [4.29, 5.72, 31.69], [5.17, 2.83, 31.75], [6.68, 4.99, 30.97], [4.7, 8.57, 30.54], [2.72, 5.72, 30.93], [5.02, 2.77, 30.03], [7.97, 3.01, 30.07], [5.27, 7.0, 30.07], [4.14, 5.69, 29.84], [0.48, 4.16, 29.86], [6.42, 3.14, 29.16], [6.78, 7.24, 29.56], [4.91, 4.23, 29.16], [0.26, 5.7, 29.36], [3.92, 7.45, 29.18], [5.2, 9.25, 38.72], [0.33, 8.58, 39.02], [1.2, 9.9, 39.02], [3.77, 7.18, 37.86], [0.92, 11.26, 38.02], [0.65, 7.22, 38.04], [2.57, 10.06, 37.99], [7.83, 8.46, 38.01], [8.3, 11.31, 37.16], [2.15, 7.16, 37.16], [3.12, 8.63, 37.15], [7.26, 9.89, 37.16], [8.19, 7.14, 36.92], [0.76, 9.25, 36.16], [4.71, 8.52, 36.36], [2.72, 5.68, 36.34], [8.18, 7.13, 35.26], [2.24, 7.06, 35.32], [8.18, 11.4, 35.33], [7.13, 9.94, 35.32], [3.25, 8.54, 35.32], [0.82, 7.09, 34.42], [0.71, 11.39, 34.42], [7.63, 8.58, 34.43], [2.76, 9.92, 34.43], [3.73, 7.12, 34.4], [5.21, 9.25, 33.62], [0.28, 8.56, 33.6], [1.25, 9.93, 33.58], [6.75, 11.38, 32.66], [0.74, 11.31, 32.62], [0.78, 7.17, 32.62], [2.8, 9.93, 32.68], [7.66, 8.58, 32.66], [8.22, 11.33, 31.64], [2.21, 7.23, 31.68], [3.35, 8.58, 31.79], [7.11, 9.94, 31.78], [8.12, 7.09, 31.82], [0.81, 9.29, 30.98], [7.78, 0.05, 30.79], [5.75, 9.95, 30.5], [8.26, 6.93, 30.13], [2.25, 7.08, 29.84], [8.18, 11.47, 29.74], [7.44, 9.86, 30.04], [3.05, 8.67, 30.02], [0.68, 7.25, 29.08], [0.93, 11.5, 29.18], [7.99, 8.37, 29.26], [2.54, 10.17, 29.24], [6.53, 10.99, 29.15]], "relaxed_positions_A": [[8.88, 12.33, 7.81], [2.22, 4.46, 7.06], [2.23, 3.25, 9.44], [0.0, 1.75, 9.5], [0.0, 0.0, 11.72], [2.22, 4.68, 11.72], [2.22, 3.19, 13.94], [0.0, 1.71, 13.94], [0.0, 0.0, 16.16], [2.22, 4.68, 16.16], [2.22, 3.19, 18.39], [0.0, 1.71, 18.39], [0.0, 0.0, 20.61], [2.22, 4.68, 20.61], [2.19, 3.2, 22.81], [8.88, 1.68, 22.88], [8.86, 0.09, 25.23], [2.4, 4.72, 25.0], [2.79, 3.15, 27.1], [0.27, 2.22, 27.05], [8.88, 5.94, 7.81], [2.22, 10.85, 7.06], [2.23, 9.63, 9.44], [0.0, 8.14, 9.5], [0.0, 6.39, 11.72], [2.22, 11.07, 11.72], [2.22, 9.58, 13.94], [0.0, 8.1, 13.94], [0.0, 6.39, 16.16], [2.22, 11.07, 16.16], [2.22, 9.58, 18.39], [0.0, 8.1, 18.39], [0.0, 6.39, 20.61], [2.22, 11.07, 20.61], [2.14, 9.54, 22.79], [8.87, 7.97, 22.92], [8.86, 6.19, 25.21], [2.11, 11.11, 24.92], [2.06, 9.86, 27.22], [8.77, 8.31, 27.09], [4.44, 12.33, 7.81], [6.66, 4.46, 7.06], [6.67, 3.25, 9.44], [4.45, 1.75, 9.5], [4.44, 0.0, 11.72], [6.67, 4.68, 11.72], [6.67, 3.19, 13.94], [4.44, 1.71, 13.94], [4.44, 0.0, 16.16], [6.67, 4.68, 16.16], [6.67, 3.19, 18.39], [4.44, 1.71, 18.39], [4.44, 0.0, 20.61], [6.67, 4.68, 20.61], [6.67, 3.15, 22.77], [4.41, 1.73, 22.84], [4.37, 12.69, 24.96], [6.52, 4.64, 24.97], [6.75, 3.26, 27.18], [3.96, 0.71, 27.69], [4.44, 5.94, 7.81], [6.66, 10.85, 7.06], [6.67, 9.63, 9.44], [4.45, 8.14, 9.5], [4.44, 6.39, 11.72], [6.67, 11.07, 11.72], [6.67, 9.58, 13.94], [4.44, 8.1, 13.94], [4.44, 6.39, 16.16], [6.67, 11.07, 16.16], [6.67, 9.58, 18.39], [4.44, 8.1, 18.39], [4.44, 6.39, 20.61], [6.67, 11.07, 20.61], [6.73, 9.58, 22.8], [4.45, 8.19, 22.76], [4.48, 6.55, 24.99], [6.67, 11.13, 24.96], [6.34, 9.99, 27.32], [4.27, 8.26, 27.14], [8.17, 0.73, 38.77], [3.3, 0.06, 39.07], [4.17, 1.38, 39.07], [6.74, 11.44, 37.91], [3.89, 2.74, 38.07], [3.62, 11.48, 38.09], [5.54, 1.54, 38.04], [1.91, 12.71, 38.06], [2.38, 2.79, 37.21], [5.12, 11.41, 37.21], [6.09, 0.1, 37.2], [1.35, 1.37, 37.21], [2.27, 11.39, 36.97], [3.74, 0.72, 36.21], [7.68, -0.0, 36.41], [5.69, 9.94, 36.39], [2.26, 11.38, 35.31], [5.22, 11.32, 35.37], [2.26, 2.88, 35.38], [1.22, 1.42, 35.37], [6.22, 0.02, 35.37], [3.79, 11.34, 34.47], [3.68, 2.86, 34.47], [1.71, 0.05, 34.47], [5.74, 1.39, 34.48], [6.7, 11.38, 34.45], [8.17, 0.71, 33.59], [3.24, 12.78, 33.55], [4.21, 1.41, 33.56], [0.74, 2.84, 32.72], [3.66, 2.87, 32.67], [3.85, 11.32, 32.72], [5.73, 1.36, 32.64], [1.66, 0.04, 32.75], [2.23, 2.82, 31.72], [5.28, 11.26, 31.79], [6.25, 12.75, 31.67], [1.19, 1.42, 31.86], [2.31, 11.42, 31.92], [3.76, 0.7, 31.01], [1.77, 4.36, 30.92], [8.69, 1.47, 30.66], [2.26, 11.47, 30.25], [5.16, 11.52, 30.04], [2.05, 3.08, 29.86], [1.49, 1.43, 30.15], [6.4, 12.76, 29.76], [3.64, 11.56, 29.28], [3.53, 3.33, 29.11], [1.99, 0.03, 29.27], [5.73, 1.44, 29.08], [0.46, 2.43, 29.26], [2.25, 4.99, 38.77], [6.27, 4.32, 39.07], [7.13, 5.64, 39.07], [0.82, 2.92, 37.91], [6.85, 7.0, 38.07], [6.58, 2.96, 38.09], [8.51, 5.8, 38.04], [4.88, 4.2, 38.06], [5.35, 7.05, 37.21], [8.08, 2.9, 37.21], [0.17, 4.36, 37.2], [4.31, 5.62, 37.21], [5.23, 2.87, 36.97], [6.7, 4.98, 36.21], [1.75, 4.25, 36.41], [8.65, 1.42, 36.39], [5.22, 2.86, 35.31], [8.18, 2.8, 35.37], [5.22, 7.13, 35.38], [4.18, 5.68, 35.37], [0.3, 4.28, 35.37], [6.75, 2.82, 34.47], [6.65, 7.12, 34.47], [4.68, 4.31, 34.47], [8.7, 5.65, 34.48], [0.77, 2.86, 34.45], [2.25, 5.0, 33.56], [6.22, 4.28, 33.59], [7.17, 5.69, 33.57], [3.7, 7.11, 32.69], [6.62, 7.17, 32.72], [6.7, 2.82, 32.69], [8.71, 5.65, 32.7], [4.72, 4.31, 32.64], [5.18, 7.26, 31.83], [8.14, 2.82, 31.81], [0.26, 4.26, 31.78], [4.28, 5.73, 31.71], [5.16, 2.81, 31.79], [6.7, 5.0, 30.96], [4.73, 8.58, 30.57], [2.73, 5.73, 30.83], [4.99, 2.75, 30.05], [7.96, 2.97, 30.07], [5.29, 7.01, 30.08], [4.2, 5.68, 29.86], [0.46, 4.14, 29.84], [6.41, 3.11, 29.19], [6.79, 7.24, 29.55], [4.93, 4.21, 29.16], [0.22, 5.69, 29.34], [3.92, 7.44, 29.21], [5.21, 9.25, 38.77], [0.34, 8.58, 39.07], [1.21, 9.9, 39.07], [3.78, 7.18, 37.91], [0.93, 11.26, 38.07], [0.66, 7.22, 38.09], [2.58, 10.06, 38.04], [7.84, 8.46, 38.06], [8.31, 11.3, 37.21], [2.16, 7.16, 37.21], [3.13, 8.62, 37.2], [7.27, 9.88, 37.21], [8.19, 7.13, 36.97], [0.77, 9.24, 36.21], [4.72, 8.51, 36.41], [2.73, 5.68, 36.39], [8.19, 7.12, 35.31], [2.25, 7.06, 35.37], [8.18, 11.39, 35.38], [7.14, 9.94, 35.37], [3.26, 8.54, 35.37], [0.83, 7.08, 34.47], [0.72, 11.38, 34.47], [7.64, 8.57, 34.47], [2.77, 9.91, 34.48], [3.74, 7.12, 34.45], [5.23, 9.25, 33.65], [0.29, 8.54, 33.61], [1.26, 9.93, 33.59], [6.74, 11.36, 32.69], [0.73, 11.33, 32.67], [0.81, 7.13, 32.67], [2.8, 9.92, 32.71], [7.67, 8.57, 32.69], [8.21, 11.35, 31.68], [2.24, 7.17, 31.73], [3.33, 8.58, 31.79], [7.14, 9.93, 31.79], [8.14, 7.06, 31.88], [0.82, 9.27, 30.97], [7.8, 0.05, 30.73], [5.75, 9.95, 30.53], [8.25, 6.88, 30.18], [2.25, 7.16, 29.88], [8.22, 11.43, 29.77], [7.43, 9.84, 30.05], [3.11, 8.72, 30.01], [0.69, 7.27, 29.15], [0.96, 11.43, 29.16], [8.01, 8.34, 29.29], [2.57, 10.19, 29.22], [6.52, 10.97, 29.16]], "largest_force_eV_per_A": 0.035}, "notes_on_the_results": {"warnings": ["Spin–orbit coupling may close or invert InGaSb₂'s gap, so its edges may be out by a few tenths of an eV.", "The Fermi level has reached r²SCAN's own conduction band, whose carriers hold it back, so the barriers are less sure. The edges are read just behind the relaxed atoms.", "The comparison with measurements had no search of the whole zone, and took every spin–orbit shift from r²SCAN, so it doesn't test how the edges of InGaSb₂ are found here.", "Another pair of endings ties with the first, in this ranking or in the potential's alone, so its values could have come first."], "why_null": "Values of electron_barrier_eV, hole_barrier_eV, interface_dipole_eV and other_endings that aren't known to be sound are left out."}, "run_times": ["structure search with the learned potential PET-MAD and D3 (236 atoms): 547 s on 16 vCPUs (Intel Xeon).", "r²SCAN+rVV10 potentials and edges of a bulk crystal in our DFT code (4 atoms): 4 s on 16 vCPUs (AMD EPYC).", "HSE06 band edges of a bulk crystal in our DFT code (4 atoms): 6 s on 16 vCPUs (AMD EPYC).", "r²SCAN+rVV10 relaxation of a slab in our DFT code, 7 runs (80 to 236 atoms): 101 to 2,594 s each on 16 vCPUs (AMD EPYC, Intel Xeon).", "r²SCAN+rVV10 single point of a slab in our DFT code, 3 runs (236 atoms): 224 to 341 s each on 60 vCPUs (AMD EPYC).", "r²SCAN+rVV10 single point of a slab in our DFT code, 4 runs (80 to 156 atoms): 108 to 228 s each on 16 vCPUs (AMD EPYC, Intel Xeon).", "HSE06 band edges of InGaSb₂, at listed points and over the zone, in our DFT code (4 atoms): 8 s on 16 vCPUs (AMD EPYC).", "HSE06 band edges of InGaSb₂ over the zone, without and with spin–orbit coupling, each started from r²SCAN, in our DFT code (4 atoms): 70 s on 16 vCPUs (Intel Xeon)."]}